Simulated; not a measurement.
{"series": "Adsorption of compounds of Hf on Ir(111), with a quarter layer of O in fcc hollows (2×2)", "what_changes": "the ligands", "about": "These values are gathered from the members' own records, and the series may have further members that aren't given here. A pair of members is compared in the methods that have both. The methods disagree on it if two put it in opposite orders, each by more than any stated margin, and it's otherwise too close to tell if one is within that margin. Signs are counted likewise. A percentage is null where the mean size is within the margin. Agreement between methods doesn't show that they're right.", "quantities": [{"quantity": "adsorption energy, in eV", "methods_and_checks": ["Plane-wave PAW DFT, with one adsorbate in a periodic slab's cell. A learned potential proposed the poses, r²SCAN+rVV10 relaxed the best, and the other functionals took its lowest structure, which they relaxed again on metals and left as it was elsewhere, so another form may be lower in them. Each value is for the lowest structure found in which the adsorbate stays whole, counted from the clean slab and the free adsorbate, and is negative for binding. A member that reacted in every start, or in effect in its lowest structure, is missing. Reactions weren't searched for and no barrier was calculated, so a member with no remark on a lower product may be only metastable too. Members can also differ in their cell, as each one's coverage shows, and unlike surfaces in their slab's thickness and in how fully they're ended."], "members": [{"member": "HfCl4", "note": "1.0 per nm²; Hf bonded to the surface's O at 2.12 Å; its class is unchecked against measurements", "r²SCAN+rVV10": -2.52, "rev-vdW-DF2": -2.06, "vdW-DF2": -1.27}, {"member": "HfI4", "note": "1.0 per nm²; Hf bonded to the surface's O at 1.86 Å, with 1 Hf–I bond much stretched, with 3 Ir–O bonds of the slab opened; the search also met a lower product of a reaction, at -5.13 eV in r²SCAN+rVV10; its class is unchecked against measurements; its own record has a doubt", "r²SCAN+rVV10": -4.48, "rev-vdW-DF2": -4.02}, {"member": "Hf(NMe2)4", "note": "1.0 per nm²; Hf bonded to the surface's Ir at 2.79 Å; its class is unchecked against measurements", "r²SCAN+rVV10": -3.8, "rev-vdW-DF2": -3.12, "vdW-DF2": -2.13}, {"member": "HfCp(NMe2)3", "note": "1.0 per nm²; Hf bonded to the surface's O at 2.25 Å; its class is unchecked against measurements", "r²SCAN+rVV10": -2.41, "rev-vdW-DF2": -1.94, "vdW-DF2": -1.26}], "agreement": {"margin": 0.05, "all methods": {"on_each_member's_sign": {"agree": 4, "disagree": 0}, "on_each_pair's_order": {"agree": 5, "disagree": 0, "too_close_to_tell": 1}}, "rev-vdW-DF2 against r²SCAN+rVV10": {"on_each_member's_sign": {"agree": 4, "disagree": 0}, "on_each_pair's_order": {"agree": 6, "disagree": 0}, "mean_difference": 0.518, "mean_absolute_difference_as_percent_of_the_mean_size": 15.7, "mean_absolute_difference_in_changes_between_members_as_percent_of_their_mean_size": 8.9}, "vdW-DF2 against r²SCAN+rVV10": {"on_each_member's_sign": {"agree": 3, "disagree": 0}, "on_each_pair's_order": {"agree": 2, "disagree": 0, "too_close_to_tell": 1}, "mean_difference": 1.36, "mean_absolute_difference_as_percent_of_the_mean_size": 46.6, "mean_absolute_difference_in_changes_between_members_as_percent_of_their_mean_size": 37.4}}}]}